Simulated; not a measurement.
{"formula": "GdFe2AsN", "space_group": "Cmcm", "property": "orbital make-up of the electronic states", "method": {"name": "r²SCAN, with Löwdin's projections of the states", "program": "our DFT code", "known_error": "In our tests on 61 crystals, our DFT code and VASP agreed within 0.05 eV on a centre and 1 point on a share nine times in ten, but another choice of orbitals often changes a share by 10 to 60% of itself, and typically moves a centre by 0.1 eV, or by 0.3 for an early metal's d and 0.7 for a metal's p."}, "notes": ["Our DFT code projects the states on free atoms' orbitals, made orthogonal by Löwdin's method, and our own script averages over energy, so counts and shares are approximate.", "A shell's centre is the mean energy of the middle 80% of its filled states, over all its element's atoms, and its marks are the means around their 10% and 90% points. Its count includes its share of the bonds, so a formally empty shell has one too.", "What a shell has below the lowest energy that is counted, as in the 2s bands of N, O and F, is left out, so its count can be short.", "r²SCAN puts Gd's filled 4f states about 3 eV too high, and its empty ones too low.", "Energies are from the Fermi level, and states are counted down to −12 eV, or −17 for As 4s. A shell may have gaps between its marks, so its centre is a mean and needn't be a level. Weight in a distant band can pull a mark far out, and the centre too.", "Densities of states are of both spins, and are converged to about 5%, except beside narrow peaks and in dips. Those at the Fermi level are averaged over about 0.1 eV, so beside a steep edge they take in its tail.", "The rest of the states lies in shells that aren't named, such as most elements' outer s, or in no orbital, as between the atoms. Most metals' empty p shells aren't projected on, so their neighbours' counts and shares take in part of that weight.", "The d shell of Gd is wide enough to take in part of the neighbours' states, so its weight in the filled states and at the Fermi level can be too high.", "These states are calculated without spin–orbit coupling, which would split Gd 4f.", "The remaining notes are on the crystal's structure and ground state.", "r²SCAN can give a metal moments that are too large, or that the real one lacks, and can choose the wrong order."], "structure": {"cell": {"a": 3.578, "b": 11.017, "c": 7.257}, "sites": [["Gd", "4c", 0, 0.4643, 0.25], ["Fe", "8f", 0, 0.1687, 0.0447], ["As", "4c", 0, 0.7346, 0.25], ["N", "4a", 0, 0, 0]], "relaxed_in": "r²SCAN", "starting_structure": "a guess, made by putting other elements into another crystal's structure, and relaxing or resizing it with learned potentials"}, "values": {"filled_shells": {"Gd 5d": {"electrons_per_atom": 1.8, "centre_eV": -3.62, "lower_mark_eV": -6.3, "upper_mark_eV": -1.1}, "Gd 4f": {"electrons_per_atom": 7.1, "centre_eV": -5.59, "lower_mark_eV": -5.8, "upper_mark_eV": -5.3}, "Fe 3d": {"electrons_per_atom": 6.6, "centre_eV": -3.25, "lower_mark_eV": -5.6, "upper_mark_eV": -1.1}, "As 4s": {"electrons_per_atom": 1.5, "centre_eV": -12.84, "lower_mark_eV": -13.4, "upper_mark_eV": -9.5}, "As 4p": {"electrons_per_atom": 3.9, "centre_eV": -4.96, "lower_mark_eV": -6.9, "upper_mark_eV": -2.0}, "N 2p": {"electrons_per_atom": 4.2, "centre_eV": -4.71, "lower_mark_eV": -6.4, "upper_mark_eV": -2.1}}, "states_at_the_fermi_level_per_eV_per_atom": 0.29, "mean_states_per_eV_per_atom_in_ranges_from_the_fermi_level": {"−1.5 to 0 eV": 0.37, "−0.3 to 0 eV": 0.4, "0 to 0.3 eV": 0.49, "0 to 1.5 eV": 1.13}, "shares_at_the_fermi_level_percent": {"Fe 3d": 69, "Gd 5d": 14, "N 2p": 5, "As 4p": 4, "Gd 4f": 2, "As 4s": 1, "the rest": 4}, "states_at_the_fermi_level_per_eV_per_atom_of_its_element": {"Gd 5d": 0.21, "Gd 4f": 0.037, "Fe 3d": 0.51, "As 4s": 0.01, "As 4p": 0.062, "N 2p": 0.071}}, "ground_state": {"method": "r²SCAN", "program": "our DFT code", "energy_above_hull_meV_per_atom": 1, "magnetic_order": "antiferromagnetic"}, "notes_on_the_results": {"notes": ["Within 1.5 eV of the Fermi level the density of states, per eV and atom and averaged over about 0.1 eV, is highest (3.22) at the upper end of that range. Within 1.5 eV of the Fermi level it is lowest (0.029) at −0.65 eV."]}, "run_times": {"this_property": ["Our DFT code, r²SCAN single point with density of states (20 atoms, 200 k-points, 972-point k-mesh for the density of states, spin-polarised): 8.8 min on 16 vCPUs (Intel Xeon)."]}}